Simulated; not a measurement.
{"material": "amorphous Ge₃₂S₆₈", "family": "chalcogenide glasses", "design": {"Ge": 32, "As": 0, "Sb": 0, "Si": 0, "Ga": 0, "chalcogens": {"S": 100}}, "nominal_atomic_percent": {"Ge": 32, "S": 68.0}, "method": "One small cell of this glass, which a learned potential quenched from the melt. r²SCAN-D3 in the DFT code relaxed the atoms without spin, in a cell whose volume the potential had set, and HSE06 was run on the result. A gap lies between a cell's highest filled and lowest empty levels at Γ. The gap without tail states leaves about four orbitals per hundred atoms out of each band. The formation energy is from the elements' crystals, with no correction. The quench is many orders of magnitude faster than any real melt's, and the glass has no hydrogen or pores, so a deposited film may be denser or lighter. This composition may crystallise or unmix when it is really melted. In tests r²SCAN-D3 lowered the potential's resting cells by 20 to 75 meV/atom, so the potential's structures are approximate.", "check_against_measurements": "None of these values has been checked against measurements.", "atoms_in_the_cell": {"Ge": 26, "S": 55}, "shows_crystalline_order": false, "formation_energy_ev_per_atom": -0.263, "r2scan_gap_ev": 1.599, "r2scan_gap_without_tail_states_ev": 2.46, "hse06_gap_ev": 2.19, "hse06_gap_without_tail_states_ev": 3.202, "relaxation": {"converged": true, "steps": 21, "energy_change_ev": -1.862, "largest_force_left_ev_per_angstrom": 0.031}, "structure_from_the_learned_potential": {"cubic_cell_side_angstrom": 13.646, "positions_angstrom": {"Ge": [[12.832, 12.933, 5.956], [5.029, 11.563, 11.808], [11.456, 11.373, 2.954], [11.403, 5.283, 6.552], [5.532, 12.137, 8.33], [10.191, 9.501, 10.13], [4.099, 8.852, 0.518], [4.486, 5.523, 8.159], [5.069, 10.907, 5.702], [2.082, 3.338, 1.327], [1.959, 6.537, 2.237], [2.87, 3.254, 12.184], [0.048, 4.183, 3.799], [8.493, 6.978, 9.588], [5.108, 11.86, 1.776], [2.381, 6.43, 5.633], [6.767, 9.041, 3.005], [12.101, 2.166, 6.248], [11.348, 0.967, 11.032], [9.189, 8.483, 2.897], [5.928, 3.596, 10.781], [3.997, 0.715, 10.268], [9.123, 2.477, 11.984], [10.665, 9.909, 13.539], [12.441, 11.889, 9.472], [9.979, 13.252, 0.254]], "S": [[6.641, 11.767, 10.223], [10.208, 13.16, 2.485], [4.398, 4.842, 11.826], [3.533, 12.229, 4.659], [10.442, 9.827, 4.224], [9.044, 11.395, 13.061], [0.699, 2.33, 2.724], [9.815, 8.047, 0.773], [3.129, 12.448, 11.051], [4.482, 5.724, 5.937], [4.564, 0.5, 8.139], [5.682, 12.838, 13.521], [4.541, 13.412, 3.318], [7.078, 11.188, 2.515], [10.148, 11.547, 9.265], [9.384, 6.364, 3.674], [11.812, 9.361, 11.684], [1.762, 7.942, 7.197], [10.388, 7.945, 8.559], [2.305, 7.518, 0.257], [13.247, 11.291, 7.378], [3.434, 1.926, 0.258], [10.847, 0.321, 6.114], [12.732, 0.556, 9.39], [13.337, 11.996, 3.99], [2.226, 7.901, 3.961], [11.808, 3.48, 7.981], [6.836, 7.777, 8.084], [5.16, 7.402, 9.188], [12.397, 10.511, 1.145], [9.065, 4.918, 6.593], [4.093, 10.56, 7.701], [9.189, 0.864, 10.446], [3.339, 10.54, 1.726], [13.45, 5.894, 2.404], [11.273, 3.073, 11.774], [5.926, 3.859, 8.558], [1.158, 4.536, 5.704], [2.337, 2.186, 10.318], [8.416, 6.487, 5.487], [1.097, 4.19, 13.146], [11.612, 3.606, 4.523], [1.663, 6.99, 9.015], [11.936, 13.37, 12.799], [0.435, 1.16, 6.155], [2.378, 5.103, 8.866], [4.816, 9.365, 12.109], [8.672, 1.436, 0.263], [3.33, 4.792, 2.485], [5.717, 7.704, 1.519], [5.822, 1.434, 11.347], [5.527, 8.896, 4.868], [8.315, 8.8, 11.07], [7.857, 4.285, 11.718], [6.843, 11.993, 6.499]]}}, "structure_relaxed_by_dft": {"cubic_cell_side_angstrom": 13.646, "positions_angstrom": {"Ge": [[12.835, 12.789, 6.003], [4.611, 11.449, 11.632], [11.526, 11.37, 2.932], [11.796, 5.21, 6.539], [5.22, 12.095, 8.12], [10.54, 9.174, 10.188], [3.914, 8.992, 0.524], [4.573, 6.024, 8.65], [5.214, 11.105, 5.384], [2.034, 3.277, 1.339], [1.935, 6.478, 2.397], [2.876, 3.287, 12.243], [0.031, 4.061, 3.805], [8.959, 7.427, 8.406], [5.017, 12.029, 1.614], [2.123, 6.46, 5.882], [6.777, 9.3, 2.816], [12.139, 1.988, 6.382], [11.38, 0.782, 10.988], [9.155, 8.532, 2.968], [5.909, 3.564, 10.876], [3.826, 0.818, 10.191], [9.1, 2.199, 11.876], [10.831, 9.658, 13.646], [12.787, 11.6, 9.674], [10.044, 13.061, 0.236]], "S": [[6.18, 11.453, 10.031], [10.355, 13.196, 2.438], [4.523, 4.796, 12.109], [3.686, 12.53, 4.453], [10.348, 9.944, 4.228], [9.11, 11.045, 13.393], [0.648, 2.234, 2.713], [9.947, 7.842, 0.998], [2.842, 12.672, 11.105], [4.255, 6.205, 6.434], [4.286, 0.489, 8.068], [5.855, 12.365, 13.241], [4.464, 0.082, 2.98], [6.888, 11.523, 2.742], [10.346, 11.271, 9.697], [9.393, 6.413, 3.835], [11.957, 8.812, 11.904], [0.773, 7.346, 7.437], [11.039, 8.173, 8.186], [2.138, 7.61, 0.486], [13.278, 11.185, 7.367], [3.339, 1.846, 0.261], [10.84, 0.22, 6.137], [12.823, 0.33, 9.454], [13.376, 11.982, 3.976], [2.223, 7.826, 4.121], [11.827, 3.427, 8.007], [6.969, 8.263, 7.65], [5.821, 7.805, 9.278], [12.533, 10.421, 1.199], [9.077, 5.458, 7.079], [3.865, 10.625, 7.143], [9.218, 0.614, 10.342], [3.266, 10.68, 1.772], [13.416, 5.805, 2.458], [11.219, 2.873, 11.806], [5.582, 4.022, 8.712], [1.212, 4.404, 5.67], [2.305, 2.434, 10.279], [8.069, 5.938, 5.331], [1.125, 4.267, 13.196], [11.627, 3.529, 4.637], [2.073, 8.003, 8.876], [11.946, 13.167, 12.76], [0.462, 1.033, 6.192], [2.731, 6.343, 9.903], [3.889, 9.368, 11.957], [8.597, 1.137, 0.159], [3.293, 4.727, 2.514], [5.926, 8.174, 1.057], [5.678, 1.401, 11.317], [5.577, 9.013, 4.652], [8.794, 7.797, 10.606], [7.945, 4.088, 11.599], [6.814, 12.151, 6.55]]}}, "run_times": ["a learned potential's quench at 0.5 K/ps in LAMMPS, 4 melts to a run, 4 runs (400 atoms): 4,711 to 4,988 s each on 4 vCPUs (Intel Xeon).", "a learned potential's quench of 6 small cells in LAMMPS (81 atoms): 354 s on 4 vCPUs (AMD EPYC).", "r²SCAN-D3 relaxation, 6 runs (79 to 81 atoms): 91 to 271 s each on 16 vCPUs (AMD EPYC).", "r²SCAN-D3 single point, 6 runs (79 to 81 atoms): 7 to 11 s each on 16 vCPUs (AMD EPYC, Intel Xeon).", "HSE06 single point, 6 runs (79 to 81 atoms): 18 to 64 s each on 16 vCPUs (AMD EPYC, Intel Xeon)."]}